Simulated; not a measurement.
{"material": "Fddd TiSi₂(010) on Cmc2₁ Zn₂PN₃(100)", "family": "metals on semiconductors and insulators", "design": {"substrate": "Zn2PN3", "film": "TiSi2", "fit": 1}, "method": "One abrupt interface between two stoichiometric slabs in vacuum, at 0 K, with the film strained to the substrate. Indices are on the axes of each space group's standard setting. Each crystal was relaxed beforehand in r²SCAN+rVV10 in VASP. The learned potential PET-MAD ranked its faces and endings, and with D3 chose the arrangement, and but for magnetic metals and some other magnets set the film's thinning and inner displacements and each slab's far face, which DFT holds as they are. r²SCAN+rVV10 in our DFT code (PAW, 480 eV, dipole correction) relaxed up to 6 Å on each side of the interface, and the same atoms of each slab alone, for up to three pairs of endings. The values are those of the pair with the highest work of separation less the cost of its two cuts, which is the potential's less what the bare slabs gain in DFT. Band edges are those of the unstrained bulk crystals in HSE06, plus any spin–orbit shift from r²SCAN in VASP, lined up by the atoms' potentials in each slab's middle, and followed to the interface along any field there.", "check_against_measurements": {"summary": "The barriers were compared with published measurements on 249 pairs, whatever face was measured and with a pair's two barriers related by its measured gap, and were 0.45 eV off for electrons and 0.53 for holes (root mean square), with the largest misses on wide gaps. Their differences between two substrates under one metal beat predicting none, though for electrons only narrowly without the gaps of over 5 eV, but those between two metals on one substrate didn't: they were 0.44 eV off against 0.38, though 70% of those measured at 0.2 eV or more had the right sign. The works were compared with those of 62 pairs, mostly from liquid drops on ceramics or glass and then raised by 28% (the median by which the solid metals' calculated surface energies exceed their liquids' measured surface tensions), and were 0.76 J/m² too high on average, most of all on nitrides, SiC and diamond, and their differences were worse than predicting none (1.04 against 0.54 J/m²). The dipole is unchecked. Where two metals' barriers were calculated to differ by 0.65 eV or more, the measured difference was typically a third of that, so a ranking of metals is the calculation's, and may not hold in real contacts. The 25 electron barriers that were calculated at 0.6 eV or less, with 1.5 eV or more for holes, were 0.5 eV too low on average. About a fifth of the library was added after this comparison: most of its magnets, ordered alloys and semimetals, every crystal of over 24 atoms, and those with Pr, Nd or a noble gas. Eleven electron barriers with those metals, seven of them Cr's, were then 0.77 eV off, or 0.43 without Cr on BN, which was 2.2 eV too low. Three more were stopped unfinished.", "properties": {"electron barrier": {"bar": "missed, with an error in a change of substrate of 0.63 eV, against a bar of 0.40 and 1.31 for predicting no change", "least_change_taken_as_resolved": "0.65 eV"}, "hole barrier": {"bar": "missed, with an error in a change of substrate of 0.80 eV, against a bar of 0.40 and 1.71 for predicting no change", "least_change_taken_as_resolved": "0.8 eV"}}, "failed": {"a barrier's change between two metals on one substrate": "an error of 0.44 eV, against a bar of 0.40 and 0.38 for predicting no change", "work of separation": "an error in a change of 1.04 J/m², against a bar of 0.45 and 0.54 for predicting no change"}}, "known_limit": "Against measurements of liquid metals on crystals with a gap, this method's works of separation did worse than predicting no change. They are those of ideal, clean faces, and can be many times the measured ones, above all on diamond, SiC and nitrides.", "warnings": ["Nothing tests how far the two crystals would react in time, or whether this interface could be grown. Other faces, endings or oxygen contents can give very different values."], "caution": "Some of these results are doubtful; see the notes after them.", "substrate": {"formula": "Zn2PN3", "space_group": "Cmc2_1", "lattice_lengths_A": [9.309, 5.438, 4.92], "face": "(100)", "cells_in_the_ending": 1, "outer_planes_before_relaxing": "Zn₂N₂, P₂N₂ at 1.5 Å, Zn₂N₂ at 3.0 Å", "on_the_relaxed_bare_face": "each element's outermost atom lies at a depth of 0.0 Å for N, 0.1 Å for Zn and 1.3 Å for P", "hse06_gap_eV": 4.21, "r2scan_rvv10_gap_without_spin_orbit_coupling_eV": 3.13, "spin_orbit_coupling_included": true, "bare_ionisation_energy_eV": 6.09, "bare_electron_affinity_eV": 1.88}, "film": {"formula": "TiSi2", "space_group": "Fddd", "lattice_lengths_A": [4.777, 8.226, 8.508], "face": "(010)", "cells_in_the_ending": 1, "outer_planes_before_relaxing": "Si, Ti at 0.7 Å, Si at 1.4 Å, Si at 2.1 Å", "on_the_relaxed_bare_face": "each element's outermost atom lies at a depth of 0.0 Å for Si and 0.5 Å for Ti", "note": "The lattice lengths are the unstrained crystal's, and the bare levels the strained film's.", "bare_work_function_eV": 4.48}, "fit": "4 cells of TiSi₂(010) on 3 of Zn₂PN₃(100), with [101] along [001], in 80.3 Å² and 216 atoms; the film is strained by +1.3% and −2.5% in the plane and +0.4% along its normal", "values": {"electron_barrier_eV": 1.72, "hole_barrier_eV": 2.49, "work_of_separation_J_per_m2": 1.87, "shortest_distance_across_A": 1.82, "interface_dipole_eV": 0.89}, "standard_errors": {}, "definitions": {"electron_barrier_eV": "The substrate's conduction edge less the Fermi level.", "hole_barrier_eV": "The Fermi level less the substrate's valence edge.", "work_of_separation_J_per_m2": "The energy to part the interface into two relaxed slabs, with the film still strained.", "shortest_distance_across_A": "The shortest distance between an atom of the substrate and one of the film.", "interface_dipole_eV": "How far joining raises the film's levels against the substrate's, from where a common vacuum level puts them."}, "search": ["the learned potential PET-MAD, with D3's dispersion, relaxed 32 placings, and has a work of separation of 2.01 J/m² for this one", "Zn₂PN₃ ends, before relaxing and in one cell of its face, in Zn₂N₂, P₂N₂ at 1.5 Å, Zn₂N₂ at 3.0 Å", "TiSi₂ ends, before relaxing and in one cell of its face, in Si, Ti at 0.7 Å, Si at 1.4 Å, Si at 2.1 Å"], "other_endings": [], "bonding": "shortest distance across 1.82 Å (Si–N, the film's atom first); contacts within 1.17 times their covalent radii and 0.7 Å of both atoms' shortest: Si–N 3.7 per nm² at 1.82–1.88 Å, Ti–N 3.7 per nm² at 2.06–2.24 Å, Si–Zn 5.0 per nm² at 2.37–2.53 Å, Ti–Zn 5.0 per nm² at 2.57–2.88 Å", "structure": {"cell_A": [[4.92, 0.0, 0.0], [0.0, 16.313, 0.0], [0.0, 0.0, 43.2]], "symbols": "Zn Zn N N P P N N N N Zn Zn Zn Zn N N P P N N N N Zn Zn Zn Zn N N P P N N N N Zn Zn Zn Zn N N P P N N N N Zn Zn Zn Zn N N P P N N N N Zn Zn Zn Zn N N P P N N N N Zn Zn Zn Zn N N P P N N N N Zn Zn Zn Zn N N P P N N N N Zn Zn Zn Zn N N P P N N N N Zn Zn Zn Zn N N P P N N N N Zn Zn Zn Zn N N P P N N N N Zn Zn Zn Zn N N P P N N N N Zn Zn Si Ti Si Si Ti Si Si Ti Si Si Ti Si Si Ti Si Si Ti Si Si Ti Si Si Ti Si Si Ti Si Si Ti Si Si Ti Si Si Ti Si Si Ti Si Si Ti Si Si Ti Si Si Ti Si Si Ti Si Si Ti Si Si Ti Si Si Ti Si Si Ti Si Si Ti Si Si Ti Si Si Ti Si", "substrate_atoms": 144, "positions_from_the_learned_potential_A": [[2.55, 3.49, 6.78], [0.09, 1.95, 6.77], [4.45, 3.79, 6.69], [1.99, 1.64, 6.69], [2.39, 0.88, 8.04], [4.85, 4.56, 8.04], [4.11, 0.65, 8.06], [1.65, 4.79, 8.06], [2.0, 1.65, 9.42], [4.46, 3.79, 9.41], [0.0, 1.85, 9.64], [2.47, 3.58, 9.64], [2.46, 0.87, 11.19], [4.92, 4.57, 11.19], [4.45, 1.07, 11.39], [1.99, 4.37, 11.39], [2.4, 3.59, 12.74], [4.86, 1.85, 12.74], [4.1, 3.36, 12.74], [1.64, 2.08, 12.74], [1.99, 4.37, 14.08], [4.45, 1.07, 14.08], [4.92, 4.57, 14.27], [2.46, 0.87, 14.27], [2.46, 3.58, 15.86], [4.92, 1.85, 15.86], [4.45, 3.79, 16.05], [1.99, 1.65, 16.05], [2.4, 0.87, 17.39], [4.86, 4.57, 17.39], [4.1, 0.64, 17.39], [1.64, 4.79, 17.39], [1.98, 1.69, 18.71], [4.44, 3.81, 18.75], [4.91, 1.89, 18.87], [2.44, 3.63, 18.96], [2.44, 0.93, 20.46], [4.9, 4.57, 20.55], [4.43, 1.08, 20.63], [1.97, 4.41, 20.77], [2.37, 3.58, 22.1], [4.83, 1.85, 21.97], [4.08, 3.35, 22.05], [1.61, 2.06, 22.0], [1.97, 4.24, 23.52], [4.4, 1.0, 23.29], [4.9, 4.32, 23.85], [2.34, 0.89, 23.6], [2.55, 8.92, 6.78], [0.09, 7.39, 6.77], [4.45, 9.23, 6.69], [1.99, 7.08, 6.69], [2.39, 6.32, 8.04], [4.85, 10.0, 8.04], [4.11, 6.09, 8.06], [1.65, 10.23, 8.06], [2.0, 7.09, 9.42], [4.46, 9.23, 9.41], [0.0, 7.29, 9.64], [2.47, 9.02, 9.64], [2.46, 6.3, 11.19], [4.92, 10.01, 11.19], [4.45, 6.5, 11.39], [1.99, 9.81, 11.39], [2.4, 9.02, 12.74], [4.86, 7.29, 12.74], [4.1, 8.8, 12.74], [1.64, 7.51, 12.74], [1.99, 9.81, 14.08], [4.45, 6.5, 14.08], [4.92, 10.01, 14.27], [2.46, 6.3, 14.27], [2.46, 9.02, 15.86], [4.92, 7.29, 15.86], [4.45, 9.22, 16.05], [1.99, 7.09, 16.05], [2.4, 6.31, 17.39], [4.86, 10.01, 17.39], [4.1, 6.08, 17.39], [1.64, 10.23, 17.39], [1.99, 7.08, 18.76], [4.45, 9.2, 18.74], [4.91, 7.26, 18.97], [2.45, 9.01, 18.94], [2.45, 6.34, 20.57], [0.01, 9.93, 20.52], [4.45, 6.5, 20.81], [2.0, 9.76, 20.77], [2.41, 9.05, 22.17], [4.86, 7.23, 22.19], [4.11, 8.77, 22.17], [1.64, 7.52, 22.21], [2.06, 9.99, 23.45], [4.44, 6.38, 23.53], [0.01, 10.0, 23.57], [2.37, 6.2, 23.74], [2.55, 14.36, 6.78], [0.09, 12.83, 6.77], [4.45, 14.67, 6.69], [1.99, 12.52, 6.69], [2.39, 11.76, 8.04], [4.85, 15.43, 8.04], [4.11, 11.53, 8.06], [1.65, 15.66, 8.06], [2.0, 12.52, 9.42], [4.46, 14.67, 9.41], [0.0, 12.73, 9.64], [2.47, 14.46, 9.64], [2.46, 11.74, 11.19], [4.92, 15.45, 11.19], [4.45, 11.94, 11.39], [1.99, 15.25, 11.39], [2.4, 14.46, 12.74], [4.86, 12.73, 12.74], [4.1, 14.24, 12.74], [1.64, 12.95, 12.74], [1.99, 15.25, 14.08], [4.45, 11.94, 14.08], [4.92, 15.45, 14.27], [2.46, 11.74, 14.27], [2.46, 14.46, 15.86], [4.92, 12.73, 15.86], [4.45, 14.66, 16.05], [1.99, 12.53, 16.05], [2.4, 11.74, 17.39], [4.86, 15.45, 17.39], [4.1, 11.52, 17.39], [1.64, 15.67, 17.39], [1.99, 12.53, 18.73], [4.44, 14.64, 18.71], [0.0, 12.72, 18.86], [2.46, 14.45, 18.86], [2.47, 11.67, 20.45], [0.01, 15.5, 20.41], [4.46, 11.89, 20.62], [1.99, 15.31, 20.59], [2.42, 14.49, 21.87], [4.9, 12.75, 21.87], [4.11, 14.25, 21.88], [1.67, 12.99, 21.88], [1.98, 15.29, 23.23], [4.54, 11.99, 23.26], [4.81, 15.35, 23.54], [2.56, 12.01, 23.56], [1.96, 9.71, 36.51], [1.99, 6.51, 35.96], [3.33, 8.51, 35.02], [0.79, 8.54, 34.72], [2.03, 10.58, 33.88], [2.03, 6.49, 33.2], [3.25, 8.54, 32.52], [0.79, 8.54, 31.9], [2.02, 10.58, 31.12], [2.03, 6.5, 30.56], [3.25, 8.54, 29.82], [0.78, 8.51, 29.14], [1.98, 10.54, 28.5], [2.03, 6.45, 27.93], [0.84, 12.48, 27.11], [4.76, 9.17, 25.78], [2.0, 10.39, 25.6], [1.79, 7.65, 25.67], [4.42, 13.79, 36.51], [4.45, 10.59, 35.96], [0.87, 12.58, 35.02], [3.25, 12.62, 34.72], [4.49, 14.66, 33.88], [4.49, 10.57, 33.2], [0.79, 12.62, 32.52], [3.25, 12.62, 31.9], [4.48, 14.66, 31.12], [4.49, 10.58, 30.56], [0.79, 12.62, 29.81], [3.24, 12.6, 29.11], [4.5, 14.65, 28.56], [4.44, 10.55, 27.91], [3.28, 0.5, 26.72], [3.28, 12.43, 26.5], [4.54, 14.58, 25.99], [0.47, 12.58, 24.74], [1.96, 1.56, 36.51], [1.99, 14.67, 35.96], [3.33, 0.35, 35.02], [0.79, 0.38, 34.72], [2.03, 2.42, 33.88], [2.03, 14.65, 33.2], [3.25, 0.38, 32.52], [0.79, 0.38, 31.9], [2.02, 2.42, 31.12], [2.03, 14.66, 30.56], [3.26, 0.4, 29.73], [0.81, 0.42, 29.03], [2.03, 2.45, 28.37], [2.06, 14.65, 27.64], [0.76, 4.55, 26.86], [0.89, 0.49, 26.31], [1.97, 2.74, 25.48], [2.14, 14.45, 24.84], [4.42, 5.63, 36.51], [4.45, 2.43, 35.96], [0.87, 4.43, 35.02], [3.25, 4.46, 34.72], [4.49, 6.5, 33.88], [4.49, 2.41, 33.2], [0.79, 4.46, 32.52], [3.25, 4.46, 31.9], [4.48, 6.5, 31.12], [4.49, 2.42, 30.56], [0.8, 4.46, 29.76], [3.27, 4.44, 29.11], [4.49, 6.5, 28.45], [4.49, 2.48, 27.75], [3.17, 8.52, 27.26], [3.27, 4.57, 26.58], [4.42, 6.61, 25.58], [4.44, 1.98, 24.86]], "relaxed_positions_A": [[2.55, 3.49, 6.78], [0.09, 1.95, 6.77], [4.45, 3.79, 6.69], [1.99, 1.64, 6.69], [2.39, 0.88, 8.04], [4.85, 4.56, 8.04], [4.11, 0.65, 8.06], [1.65, 4.79, 8.06], [2.0, 1.65, 9.42], [4.46, 3.79, 9.41], [0.0, 1.85, 9.64], [2.47, 3.58, 9.64], [2.46, 0.87, 11.19], [4.92, 4.57, 11.19], [4.45, 1.07, 11.39], [1.99, 4.37, 11.39], [2.4, 3.59, 12.74], [4.86, 1.85, 12.74], [4.1, 3.36, 12.74], [1.64, 2.08, 12.74], [1.99, 4.37, 14.08], [4.45, 1.07, 14.08], [4.92, 4.57, 14.27], [2.46, 0.87, 14.27], [2.46, 3.58, 15.86], [4.92, 1.85, 15.86], [4.45, 3.79, 16.05], [1.99, 1.65, 16.05], [2.4, 0.87, 17.39], [4.86, 4.57, 17.39], [4.1, 0.64, 17.39], [1.64, 4.79, 17.39], [1.98, 1.68, 18.72], [4.44, 3.81, 18.75], [4.92, 1.88, 18.9], [2.45, 3.62, 18.96], [2.44, 0.93, 20.49], [4.89, 4.59, 20.55], [4.42, 1.08, 20.66], [1.96, 4.41, 20.75], [2.36, 3.58, 22.08], [4.83, 1.86, 22.0], [4.07, 3.37, 22.02], [1.6, 2.07, 22.01], [1.96, 4.25, 23.5], [4.4, 1.07, 23.34], [4.83, 4.34, 23.82], [2.32, 0.86, 23.68], [2.55, 8.92, 6.78], [0.09, 7.39, 6.77], [4.45, 9.23, 6.69], [1.99, 7.08, 6.69], [2.39, 6.32, 8.04], [4.85, 10.0, 8.04], [4.11, 6.09, 8.06], [1.65, 10.23, 8.06], [2.0, 7.09, 9.42], [4.46, 9.23, 9.41], [0.0, 7.29, 9.64], [2.47, 9.02, 9.64], [2.46, 6.3, 11.19], [4.92, 10.01, 11.19], [4.45, 6.5, 11.39], [1.99, 9.81, 11.39], [2.4, 9.02, 12.74], [4.86, 7.29, 12.74], [4.1, 8.8, 12.74], [1.64, 7.51, 12.74], [1.99, 9.81, 14.08], [4.45, 6.5, 14.08], [4.92, 10.01, 14.27], [2.46, 6.3, 14.27], [2.46, 9.02, 15.86], [4.92, 7.29, 15.86], [4.45, 9.22, 16.05], [1.99, 7.09, 16.05], [2.4, 6.31, 17.39], [4.86, 10.01, 17.39], [4.1, 6.08, 17.39], [1.64, 10.23, 17.39], [1.99, 7.08, 18.76], [4.45, 9.21, 18.74], [4.92, 7.27, 18.97], [2.46, 9.0, 18.95], [2.45, 6.34, 20.59], [0.02, 9.93, 20.54], [4.45, 6.52, 20.79], [2.01, 9.75, 20.76], [2.41, 9.05, 22.17], [4.85, 7.24, 22.18], [4.11, 8.78, 22.17], [1.63, 7.52, 22.2], [2.08, 9.99, 23.45], [4.44, 6.38, 23.52], [-0.0, 9.99, 23.63], [2.35, 6.22, 23.76], [2.55, 14.36, 6.78], [0.09, 12.83, 6.77], [4.45, 14.67, 6.69], [1.99, 12.52, 6.69], [2.39, 11.76, 8.04], [4.85, 15.43, 8.04], [4.11, 11.53, 8.06], [1.65, 15.66, 8.06], [2.0, 12.52, 9.42], [4.46, 14.67, 9.41], [0.0, 12.73, 9.64], [2.47, 14.46, 9.64], [2.46, 11.74, 11.19], [4.92, 15.45, 11.19], [4.45, 11.94, 11.39], [1.99, 15.25, 11.39], [2.4, 14.46, 12.74], [4.86, 12.73, 12.74], [4.1, 14.24, 12.74], [1.64, 12.95, 12.74], [1.99, 15.25, 14.08], [4.45, 11.94, 14.08], [4.92, 15.45, 14.27], [2.46, 11.74, 14.27], [2.46, 14.46, 15.86], [4.92, 12.73, 15.86], [4.45, 14.66, 16.05], [1.99, 12.53, 16.05], [2.4, 11.74, 17.39], [4.86, 15.45, 17.39], [4.1, 11.52, 17.39], [1.64, 15.67, 17.39], [1.99, 12.53, 18.73], [4.45, 14.65, 18.72], [0.0, 12.72, 18.88], [2.46, 14.45, 18.88], [2.47, 11.67, 20.46], [0.0, 15.49, 20.45], [4.46, 11.88, 20.62], [1.99, 15.32, 20.59], [2.41, 14.49, 21.89], [4.9, 12.76, 21.88], [4.1, 14.24, 21.89], [1.66, 12.99, 21.86], [1.96, 15.25, 23.26], [4.56, 11.98, 23.28], [4.77, 15.39, 23.66], [2.58, 12.01, 23.56], [1.98, 9.65, 36.6], [2.02, 6.45, 36.05], [3.35, 8.44, 35.1], [0.81, 8.47, 34.8], [2.06, 10.52, 33.97], [2.05, 6.43, 33.28], [3.28, 8.48, 32.61], [0.82, 8.48, 31.98], [2.05, 10.52, 31.21], [2.05, 6.44, 30.64], [3.28, 8.47, 29.87], [0.82, 8.45, 29.23], [2.02, 10.47, 28.53], [2.05, 6.4, 28.01], [0.9, 12.37, 27.1], [4.85, 9.14, 25.83], [2.09, 10.31, 25.56], [1.81, 7.59, 25.72], [4.44, 13.73, 36.6], [4.48, 10.53, 36.05], [0.89, 12.52, 35.1], [3.27, 12.55, 34.8], [4.52, 14.6, 33.97], [4.51, 10.51, 33.28], [0.82, 12.56, 32.61], [3.28, 12.56, 31.98], [4.51, 14.6, 31.21], [4.51, 10.52, 30.64], [0.82, 12.55, 29.88], [3.27, 12.54, 29.19], [4.54, 14.6, 28.62], [4.49, 10.49, 27.99], [3.35, 0.38, 27.01], [3.36, 12.36, 26.58], [4.62, 14.52, 26.07], [0.52, 12.63, 24.73], [1.98, 1.49, 36.6], [2.02, 14.61, 36.05], [3.35, 0.29, 35.1], [0.81, 0.32, 34.8], [2.06, 2.36, 33.97], [2.05, 14.58, 33.28], [3.28, 0.32, 32.61], [0.82, 0.32, 31.98], [2.05, 2.36, 31.21], [2.05, 14.6, 30.64], [3.29, 0.33, 29.81], [0.83, 0.37, 29.11], [2.04, 2.4, 28.42], [2.1, 14.57, 27.66], [0.79, 4.51, 26.98], [0.97, 0.45, 26.16], [1.93, 2.92, 25.3], [2.3, 14.42, 24.86], [4.44, 5.57, 36.6], [4.48, 2.37, 36.05], [0.89, 4.36, 35.1], [3.27, 4.4, 34.8], [4.52, 6.44, 33.97], [4.51, 2.35, 33.28], [0.82, 4.4, 32.61], [3.28, 4.4, 31.98], [4.51, 6.44, 31.21], [4.51, 2.36, 30.64], [0.83, 4.4, 29.82], [3.29, 4.39, 29.18], [4.52, 6.45, 28.49], [4.51, 2.43, 27.81], [3.24, 8.46, 27.3], [3.3, 4.52, 26.63], [4.43, 6.56, 25.57], [4.36, 2.11, 24.91]], "largest_force_eV_per_A": 0.042}, "notes_on_the_results": {"warnings": ["The joined cell has rearranged, moving an atom of Si in TiSi₂ by 2.3 Å, and another search could end elsewhere."]}, "run_times": ["structure search with the learned potential PET-MAD and D3 (216 atoms): 912 s on 16 vCPUs (AMD EPYC).", "r²SCAN+rVV10 potentials and edges of a bulk crystal in our DFT code (12 atoms): 5 s on 16 vCPUs (AMD EPYC).", "HSE06 band edges of a bulk crystal in our DFT code (12 atoms): 9 s on 16 vCPUs (AMD EPYC).", "r²SCAN+rVV10 relaxation of a slab in our DFT code, 3 runs (72 to 216 atoms): 155 to 1,401 s each on 16 vCPUs (AMD EPYC, Intel Xeon).", "r²SCAN+rVV10 single point of a slab in our DFT code, 3 runs (72 to 216 atoms): 42 to 344 s each on 16 vCPUs (AMD EPYC)."]}